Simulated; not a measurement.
{"reaction": "Rh(EtCp)(CO) + CH3OH → RhH(CH3O)(EtCp)(CO)", "what": "Oxidative addition in the gas: the metal inserts into the O–H bond of CH3OH.", "abbreviations": {"EtCp": "ethylcyclopentadienyl, C7H9"}, "about": "One reaction of two uncharged molecules in the gas. The first is a precursor for atomic layer or chemical vapour deposition, a fragment of one or the product of its earlier exchanges, and the other a co-reactant, etchant, by-product or radical that it may meet. Such reactions run where doses overlap, and are only analogues of those on a surface. The reaction was listed by rule, so the same pair may react faster in another way, and its molecules may never have been made. Each is taken as a monomer, though some, such as BH3 and many of Al's, dimerise. Formulas show which atoms are joined, and no multiple bonds.", "method": {"program": "PySCF 2.15.1, in Gaussian basis sets with density fitting. Elements beyond Kr have scalar-relativistic core potentials, and lighter ones no relativity.", "search": "The learned potential OrbMol-v2 searched each molecule's shapes, conformers and spins. It sought the path from random guesses with the bonds half made, and by drawing the free molecules together, and followed each saddle down on both sides. Isomers of one complex are taken to interconvert freely.", "structures": "The lowest few forms of each molecule and the lowest path's saddles were relaxed in ωB97X-D3(BJ), in def2-TZVP with def2-SVP on C and H. So were that path's intermediates, and the reactants' complex and the deepest one where the potential binds them by over 34 kJ/mol, in one whole spin. That functional also gave the harmonic vibrations (by finite differences), the dipoles, the Mayer bond orders and the Hirshfeld charges, whose free atoms are spherical, spin-restricted Hartree–Fock ones.", "energies": "Single points on those structures in def2-TZVPD, with no counterpoise correction. ωB97M-V is the main method, and each molecule has the spin that is lowest in it. Open shells are unrestricted, and so is a singlet saddle, pair's complex or molecule with a partly filled d shell, where ωB97X-D3(BJ) finds that lower. Those states were tested for stability only in that functional, from which the others start. The d⁰ molecules of Cr, Ru and Os were tested too, unless a doubt says otherwise, but are taken as open shells only where all four functionals prefer that by 8 kJ/mol or more, since exact exchange favours it. Other singlet molecules are restricted and untested. r²SCAN has no exact exchange, and usually puts barriers too low. Spin–orbit coupling is left out, but for the levels of free O, OH and halogen atoms, which are from separate first-order PBE0 runs in our DFT code.", "thermal_terms": "Ideal gases at 1 bar, of rigid rotors with unscaled harmonic vibrations, each in one conformer. The entropy of modes under about 100 cm⁻¹ is damped by Grimme's formula. All the methods share these terms.", "rates": "Transition-state theory from the free reactants over each saddle, with Eckart's tunnelling. That is in series with their meeting, as hard spheres 5 Å across, and with the products' parting, by detailed balance with such a meeting (or for a single product, with its falling apart at kT/h). They're forward rates, in the limit of high pressure, with any complex in a steady state. An error of 10 kJ/mol changes one eightfold at 300 °C. The shared entropies' error can be tenfold too, and isn't in the spread."}, "known_errors": ["Against measurements on small molecules, ωB97M-V missed three of our five marks. Its reaction enthalpies are off by 7 kJ/mol on average (8%) in 27 cases with no transition metal, which passed, and by 20 (24%) in 14 with one, which missed. Its 16 rates of abstraction are off threefold on average, which passed. Its 12 other rates are off twentyfold, and their changes between like cases by 106%, which missed. The worst are its only two of transition metals: Ti(NMe2)4 with NH3 is ten million times too slow, for no known reason, and Fe(CO)4 with H2, which changes spin, 20,000 times too fast. Its 20 activation energies are off by 7 kJ/mol (42%), which missed. In that order CCSD(T), which lacks that Ti case, is off by 6%, 16%, elevenfold, eightfold and 21%. Four more cases have no calculated rate. Nearly all the rates are of silanes and germanes, and none is of Mo, W, Ru, Rh or Ir, nor of an exchange between centres, a silylation, an addition to an oxo or a transfer of O.", "In 47 random cases with a rate, most of them small, a separate search from other random starts gave one over ten times higher in 1 (2%), by 300,000 times, and over ten times lower in 2.", "DFT refines only the potential's lowest saddle for a stage, unless that fails. "], "molecules": {"Rh(EtCp)(CO)": {"spin": "singlet", "other_spins_over_it_kJ_mol": {"triplet": {"ωB97M-V": 6.3, "PW6B95-D3(BJ)": 6.6, "PBE0-D3(BJ)": 3.0, "r²SCAN-D4": 2.0}}, "charges_e": ["Rh +0.21"], "dipole_D": 2.0, "symmetry_number": 1}, "CH3OH": {"spin": "singlet", "reacting_bonds": ["O–H 0.96 Å, order 0.98"], "charges_e": ["O -0.26"], "dipole_D": 1.78, "symmetry_number": 1}, "RhH(CH3O)(EtCp)(CO)": {"spin": "singlet", "reacting_bonds": ["Rh–O 2.00 Å, order 0.69", "Rh–H 1.54 Å, order 0.86"], "charges_e": ["Rh +0.38"], "dipole_D": 3.08, "symmetry_number": 1}}, "the_parted_bond_in_the_product": "O–H 2.48 Å, order 0.00", "reaction_enthalpy_at_298_K_kJ_mol": {"ωB97M-V": -56.9, "PW6B95-D3(BJ)": -51.1, "PBE0-D3(BJ)": -58.3, "r²SCAN-D4": -91.2, "range": "40.1 kJ/mol, 62% of their mean size", "signs": "agree"}, "of_which_zero_point_kJ_mol": 1.1, "reaction_entropy_at_298_K_J_mol_K": -177.6, "ωB97M-V_reaction_free_energy_at_1_bar_kJ_mol": {"100 °C": 10.0, "200 °C": 28.5, "300 °C": 47.0, "400 °C": 65.4}, "paths": [{"whole_spin": "singlet", "tries": 312, "path": "The lowest found. A lower one may exist.", "stages": [{"saddle_between": "the reactants' complex and the product, by descents on the potential, whose saddle is like this one", "imaginary_mode_cm-1": "1176i", "enthalpy_over_the_free_reactants_at_298_K_kJ_mol": {"ωB97M-V": 8.5, "PW6B95-D3(BJ)": 10.5, "PBE0-D3(BJ)": 1.8, "r²SCAN-D4": -28.1, "range": "38.6 kJ/mol, 316% of their mean size", "signs": "differ"}, "of_which_zero_point_kJ_mol": -3.5, "entropy_at_298_K_J_mol_K": -179.0, "parting": ["O–H 1.44 Å, order 0.30"], "forming": ["Rh–O 2.07 Å, order 0.46", "Rh–H 1.57 Å, order 0.64"], "charge_on_the_first_reactants_atoms_e": 0.19, "structure_Å": "Rh 0.00 0.00 0.00; C 2.41 0.79 2.88; H 2.07 1.57 2.18; H 3.39 0.42 2.54; H 2.55 1.26 3.87; C 1.38 -0.33 2.96; H 1.72 -1.10 3.68; H 0.43 0.06 3.34; C 1.10 -1.01 1.65; C 1.94 -1.04 0.49; H 2.90 -0.54 0.37; C 1.23 -1.74 -0.53; H 1.59 -1.94 -1.54; C 0.02 -2.29 0.06; H -0.71 -2.91 -0.46; C -0.05 -1.85 1.38; H -0.86 -2.04 2.09; C -0.85 0.49 -1.58; O -1.36 0.74 -2.58; C -1.71 2.34 0.75; H -1.59 2.81 -0.25; H -2.62 1.71 0.71; H -1.89 3.16 1.47; O -0.57 1.62 1.16; H 0.43 1.51 0.13"}], "lowest_complexes_found": [{"what": "the reactants' complex", "enthalpy_over_the_free_reactants_at_298_K_kJ_mol": {"ωB97M-V": -81.4, "PW6B95-D3(BJ)": -73.6, "PBE0-D3(BJ)": -77.1, "r²SCAN-D4": -86.1, "range": "12.5 kJ/mol, 16% of their mean size", "signs": "agree"}, "entropy_at_298_K_J_mol_K": -164.1, "parting": ["O–H 0.96 Å, order 0.95"], "forming": ["Rh–O 2.20 Å, order 0.26", "Rh–H 2.65 Å, order 0.00"], "charge_on_the_first_reactants_atoms_e": -0.17}]}], "rates": {"°C": [100, 200, 300, 400], "log10_rate_constant_cm3_per_molecule_and_s": {"ωB97M-V": [-16.7, -16.4, -16.2, -16.0], "PW6B95-D3(BJ)": [-16.9, -16.6, -16.4, -16.2], "PBE0-D3(BJ)": [-15.9, -15.8, -15.6, -15.5], "r²SCAN-D4": [-11.9, -12.6, -13.0, -13.3], "range": [5.0, 4.0, 3.4, 2.9]}, "ωB97M-V_log10_chance_per_collision": [-7.3, -7.1, -6.9, -6.8], "ωB97M-V_limited_at_300_°C_by": "a saddle", "ωB97M-V_tunnelling_factor_at_the_highest_saddle": [2.1, 1.6, 1.4, 1.3]}, "doubts": ["A single product has to lose its energy in collisions, so at a reactor's low pressure the rate can be far lower, or the product may fall apart in another way."], "run_times": ["search over shapes, conformers and spins, with the learned potential OrbMol-v2, 2 runs (6 to 19 atoms): 12 to 220 s each on 4 vCPUs (AMD EPYC).", "ωB97X-D3(BJ) relaxations and vibrations, and single points in four functionals, in PySCF, 2 runs (19 to 25 atoms): 3,742 to 4,053 s each on 16 vCPUs (AMD EPYC).", "ωB97X-D3(BJ) relaxations and vibrations, and single points in four functionals, in PySCF (6 atoms): 31 s on 4 vCPUs (AMD EPYC).", "search over shapes, conformers and spins, with the learned potential OrbMol-v2 (25 atoms): 180 s on 16 vCPUs (AMD EPYC).", "search for a reaction's path, with the learned potential OrbMol-v2, 3 runs (25 atoms): 844 to 1,131 s each on 16 vCPUs (AMD EPYC).", "ωB97X-D3(BJ) saddle search and vibrations, and single points in four functionals, in PySCF (25 atoms): 1,645 s on 16 vCPUs (AMD EPYC).", "ωB97X-D3(BJ) relaxation of a complex, its vibrations, and single points in four functionals, in PySCF (25 atoms): 2,745 s on 16 vCPUs (AMD EPYC)."]}